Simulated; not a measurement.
{"material": "P-4m2 HgCdTe₂(100) [zincblende (110)] on R-3m SrNiF₆(10-10)", "family": "junctions of semiconductors and insulators", "design": {"substrate": "SrNiF6", "film": "HgCdTe2", "fit": 1}, "method": "One abrupt interface between two stoichiometric slabs in vacuum, at 0 K, with the film strained to the substrate. Indices are on the axes of each space group's standard setting. Each crystal was relaxed beforehand in r²SCAN+rVV10 in VASP. The learned potential PET-MAD ranked its faces and endings, and with D3 chose the arrangement, and but for magnetic metals and some other magnets set the film's thinning and inner displacements and each slab's far face, which DFT holds as they are. r²SCAN+rVV10 in our DFT code (PAW, 480 eV, dipole correction) relaxed up to 6 Å on each side of the interface, and the same atoms of each slab alone, for up to three pairs of endings. The values are those of the pair with the highest work of separation less the cost of its two cuts, which is the potential's less what the bare slabs gain in DFT. Band edges are those of the unstrained bulk crystals in HSE06, plus any spin–orbit shift from r²SCAN in VASP, lined up by the atoms' potentials in each slab's middle, and followed to the interface along any field there.", "check_against_measurements": {"summary": "The valence offsets were compared with published measurements on 103 pairs, whatever face was measured, and the conduction offsets on 40, many of them derived from measured gaps. They were 0.91 and 0.93 eV off (root mean square). Half of the valence offsets were within 0.38 eV, but 19 missed by over 1 eV, and the worst by 3.9 eV. Sorted afterwards, those with a face that is said to be made neutral by a partly filled plane, or with a warning of a field, did no better than predicting no change, and those with a gap of over 6 eV were about 1.2 eV off. The work and the dipole are unchecked. About a fifth of the library was added after this comparison: most of its magnets, ordered alloys and semimetals, every crystal of over 24 atoms, and those with Pr, Nd or a noble gas.", "properties": {"valence offset": {"bar": "missed, with a mean error in a change of 0.92 eV, against a bar of 0.35 and 1.76 for predicting no change", "least_change_taken_as_resolved": "0.95 eV"}, "conduction offset": {"bar": "missed, with a mean error in a change of 0.70 eV, against a bar of 0.35 and 1.42 for predicting no change", "least_change_taken_as_resolved": "0.95 eV"}}}, "warnings": ["Spin–orbit coupling may close or invert HgCdTe₂'s gap, which these edges don't allow for, so they may be out by a few tenths of an eV.", "Under this face, HgCdTe₂'s ordered cell has planes with unlike shares of Hg and Cd, where a random alloy's are alike. So its bare levels and the values belong to this ordering and ending, and needn't be the alloy's.", "HgCdTe₂ is a small ordered cell, which stands for a crystal whose mixed atoms are usually disordered. Its gap and band edges may differ from a random one's by a few tenths of an eV.", "Nothing tests how far the two crystals would react in time, or whether this interface could be grown. Other faces, endings or oxygen contents can give very different values."], "caution": "Some of these results are doubtful; see the notes after them.", "substrate": {"formula": "SrNiF6", "space_group": "R-3m", "lattice_lengths_A": [7.042, 7.042, 6.602], "face": "(10-10)", "cells_in_the_ending": 1, "outer_planes_before_relaxing": "F, F₂ at 0.7 Å, SrNi at 1.4 Å, F₃ at 2.1 Å (the cut goes through a plane of F₃, and leaves it partly filled, with F)", "on_the_relaxed_bare_face": "each element's outermost atom lies at a depth of 0.0 Å for F, 1.4 Å for Ni and 1.6 Å for Sr", "hse06_gap_eV": 3.84, "r2scan_rvv10_gap_without_spin_orbit_coupling_eV": 2.03, "spin_orbit_coupling_included": true, "bare_ionisation_energy_eV": 10.9, "bare_electron_affinity_eV": 7.07}, "film": {"formula": "HgCdTe2", "space_group": "P-4m2", "lattice_lengths_A": [4.609, 4.609, 6.555], "face": "(100)", "cells_in_the_ending": 1, "outer_planes_before_relaxing": "CdTe, HgTe at 2.3 Å", "on_the_relaxed_bare_face": "each element's outermost atom lies at a depth of 0.0 Å for Te, 0.8 Å for Cd and 2.4 Å for Hg", "note": "The lattice lengths are the unstrained crystal's, and the bare levels the strained film's.", "hse06_gap_eV": 0.43, "r2scan_rvv10_gap_without_spin_orbit_coupling_eV": 0.29, "spin_orbit_coupling_included": true, "bare_ionisation_energy_eV": 5.12, "bare_electron_affinity_eV": 4.69}, "fit": "3 cells of HgCdTe₂(100) on 2 of SrNiF₆(10-10), with [001] along [0001], in 93.0 Å² and 204 atoms; the film is strained by +1.9% and +0.7% in the plane and −1.1% along its normal", "values": {"valence_offset_eV": 3.11, "conduction_offset_eV": -0.29, "work_of_separation_J_per_m2": 0.69, "shortest_distance_across_A": 2.17, "interface_dipole_eV": -2.67, "alignment": "straddling (type I), with the lower conduction edge in HgCdTe₂ and the higher valence edge in HgCdTe₂"}, "standard_errors": {}, "definitions": {"valence_offset_eV": "The film's valence edge less the substrate's.", "conduction_offset_eV": "The film's conduction edge less the substrate's.", "work_of_separation_J_per_m2": "The energy to part the interface into two relaxed slabs, with the film still strained.", "shortest_distance_across_A": "The shortest distance between an atom of the substrate and one of the film.", "interface_dipole_eV": "How far joining raises the film's levels against the substrate's, from where a common vacuum level puts them."}, "search": ["the learned potential PET-MAD, with D3's dispersion, relaxed 32 placings of 2 pairs of endings, and has a work of separation of 0.96 J/m² for this one", "SrNiF₆ ends, before relaxing and in one cell of its face, in F, F₂ at 0.7 Å, SrNi at 1.4 Å, F₃ at 2.1 Å (the cut goes through a plane of F₃, and leaves it partly filled, with F)", "HgCdTe₂ ends, before relaxing and in one cell of its face, in CdTe, HgTe at 2.3 Å", "HgCdTe₂'s indices are on its ordered cell's axes, and its (100) is the (110) face of its parent zincblende"], "other_endings": ["in the same DFT with HgCdTe₂ ending in HgTe, CdTe at 2.3 Å, which ranks 0.31 J/m² behind: valence offset +3.51 eV, conduction offset +0.11 eV, dipole −2.16 eV and work of separation 0.39 J/m², with a bare ionisation energy of 5.23 eV for HgCdTe₂ and Hg–F nearest across (its joined cell's furthest atom, of F, moved 0.76 Å; less sure, for charge in r²SCAN's own bands)"], "bonding": "shortest distance across 2.17 Å (Cd–F, the film's atom first); contacts within 1.17 times their covalent radii and 0.7 Å of both atoms' shortest: Cd–F 4.3 per nm² at 2.17–2.29 Å, Te–Sr 2.2 per nm² at 3.50–3.66 Å", "structure": {"cell_A": [[6.602, 0.0, 0.0], [0.0, 14.084, 0.0], [0.0, 0.0, 56.0]], "symbols": "F F F Sr Ni F F F F F F Sr Ni F F F F F F Sr Ni F F F F F F Sr Ni F F F F F F Sr Ni F F F F F F Sr Ni F F F F F F Sr Ni F F F F F F Sr Ni F F F F F F Sr Ni F F F F F F Sr Ni F F F F F F Sr Ni F F F F F F Sr Ni F F F F F F Sr Ni F F F F F F Sr Ni F F F F F F Sr Ni F F F F F F Sr Ni F F F F F F Sr Ni F F F F F F Sr Ni F F F Hg Te Cd Te Hg Te Cd Te Hg Te Cd Te Hg Te Cd Te Hg Te Cd Te Hg Te Cd Te Hg Te Cd Te Hg Te Cd Te Hg Te Cd Te Hg Te Cd Te Hg Te Cd Te Hg Te Cd Te Hg Te Cd Te Hg Te Cd Te Hg Te Cd Te", "substrate_atoms": 144, "positions_from_the_learned_potential_A": [[4.31, 7.03, 7.5], [6.53, 1.2, 8.14], [6.54, 5.85, 8.15], [2.12, 7.04, 9.09], [5.45, 7.04, 8.85], [6.54, 3.51, 9.57], [4.39, 5.77, 9.57], [4.39, 1.27, 9.57], [2.12, 4.73, 10.11], [2.12, 2.31, 10.12], [6.51, 7.05, 10.3], [4.43, 3.52, 11.0], [1.08, 3.52, 10.9], [2.21, 7.04, 11.63], [0.07, 2.3, 11.69], [0.07, 4.75, 11.68], [4.36, 1.22, 12.3], [4.36, 5.82, 12.31], [2.23, 3.53, 12.29], [6.59, 7.04, 13.01], [3.3, 7.04, 13.03], [4.43, 3.52, 13.65], [2.23, 5.81, 13.74], [2.23, 1.23, 13.74], [6.57, 4.75, 14.35], [6.57, 2.29, 14.35], [4.37, 7.04, 14.45], [2.2, 3.52, 15.06], [5.5, 3.52, 15.06], [0.03, 7.04, 15.68], [4.43, 2.29, 15.77], [4.43, 4.75, 15.77], [2.17, 1.23, 16.39], [2.17, 5.81, 16.39], [6.57, 3.52, 16.48], [4.4, 7.04, 17.1], [1.1, 7.04, 17.1], [2.23, 3.52, 17.71], [0.03, 5.81, 17.8], [0.03, 1.23, 17.8], [4.37, 4.75, 18.42], [4.37, 2.29, 18.42], [2.17, 7.04, 18.51], [0.0, 3.52, 19.13], [3.3, 3.52, 19.13], [4.43, 7.04, 19.74], [2.23, 2.29, 19.84], [2.23, 4.75, 19.84], [6.57, 1.23, 20.45], [6.57, 5.81, 20.45], [4.39, 3.52, 20.56], [2.21, 7.05, 21.01], [5.51, 7.04, 21.15], [0.01, 3.46, 22.0], [4.45, 5.83, 21.93], [4.47, 1.22, 21.97], [2.16, 4.66, 22.55], [2.14, 2.19, 22.63], [0.04, 7.04, 22.54], [4.38, 3.53, 23.02], [1.15, 3.47, 23.37], [2.24, 6.76, 24.09], [0.08, 2.31, 24.27], [0.17, 4.73, 24.19], [4.3, 1.35, 25.12], [4.48, 5.68, 24.75], [2.38, 3.48, 24.75], [6.4, 14.05, 24.92], [3.17, 0.06, 25.8], [2.56, 5.7, 26.47], [2.05, 1.33, 26.65], [4.26, 14.05, 27.23], [4.31, 14.07, 7.5], [6.53, 8.24, 8.14], [6.54, 12.89, 8.15], [2.12, 0.0, 9.09], [5.45, 0.0, 8.85], [6.54, 10.55, 9.57], [4.39, 12.81, 9.57], [4.39, 8.31, 9.57], [2.12, 11.77, 10.11], [2.12, 9.36, 10.12], [6.51, 0.01, 10.3], [4.43, 10.56, 11.0], [1.08, 10.56, 10.9], [2.21, 14.08, 11.63], [0.07, 9.34, 11.69], [0.07, 11.79, 11.68], [4.36, 8.26, 12.3], [4.36, 12.86, 12.31], [2.23, 10.57, 12.29], [6.59, 14.08, 13.01], [3.3, 14.08, 13.03], [4.43, 10.56, 13.65], [2.23, 12.86, 13.74], [2.23, 8.27, 13.74], [6.57, 11.79, 14.35], [6.57, 9.34, 14.35], [4.37, 14.08, 14.45], [2.2, 10.56, 15.06], [5.5, 10.56, 15.06], [0.03, 14.08, 15.68], [4.43, 9.34, 15.77], [4.43, 11.79, 15.77], [2.17, 8.27, 16.39], [2.17, 12.86, 16.39], [6.57, 10.56, 16.48], [4.4, 14.08, 17.1], [1.1, 14.08, 17.1], [2.23, 10.56, 17.71], [0.03, 12.86, 17.8], [0.03, 8.27, 17.8], [4.37, 11.79, 18.42], [4.37, 9.34, 18.42], [2.17, 14.08, 18.51], [0.0, 10.56, 19.13], [3.3, 10.56, 19.13], [4.43, 14.08, 19.74], [2.23, 9.34, 19.84], [2.23, 11.79, 19.84], [6.57, 8.27, 20.45], [6.57, 12.86, 20.45], [4.37, 10.57, 20.56], [2.2, 14.07, 21.0], [5.51, 0.0, 21.17], [6.56, 10.59, 21.98], [4.45, 12.88, 21.97], [4.44, 8.27, 21.89], [2.08, 11.86, 22.62], [2.08, 9.35, 22.63], [0.04, 0.01, 22.56], [4.28, 10.56, 23.06], [1.06, 10.6, 23.38], [2.15, 0.13, 24.36], [6.6, 9.39, 24.16], [6.56, 11.79, 24.18], [4.28, 8.26, 24.55], [4.21, 12.84, 25.04], [2.19, 10.61, 24.75], [6.53, 7.1, 24.87], [3.39, 6.96, 25.43], [1.89, 12.95, 26.54], [2.21, 8.12, 26.19], [4.57, 7.22, 26.76], [4.8, 0.13, 47.74], [3.5, 2.47, 48.5], [2.01, 2.46, 46.1], [0.39, 0.12, 46.02], [5.25, 0.12, 43.76], [3.62, 2.46, 43.76], [1.95, 2.43, 41.48], [0.34, 0.08, 41.48], [5.25, 0.12, 39.2], [3.62, 2.46, 39.2], [1.95, 2.43, 36.92], [0.34, 0.08, 36.92], [5.25, 0.12, 34.64], [3.62, 2.46, 34.63], [1.95, 2.43, 32.36], [0.34, 0.08, 32.36], [4.15, 0.22, 29.68], [3.13, 2.74, 29.79], [1.88, 3.47, 26.88], [0.38, 0.23, 29.52], [4.8, 4.82, 47.74], [3.5, 7.16, 48.5], [2.01, 7.16, 46.1], [0.39, 4.81, 46.02], [5.25, 4.81, 43.76], [3.62, 7.15, 43.76], [1.95, 7.12, 41.48], [0.34, 4.77, 41.48], [5.25, 4.81, 39.2], [3.62, 7.15, 39.2], [1.95, 7.12, 36.92], [0.34, 4.77, 36.92], [5.25, 4.81, 34.64], [3.62, 7.15, 34.63], [1.95, 7.12, 32.36], [0.34, 4.77, 32.36], [5.26, 4.47, 30.15], [3.59, 7.03, 30.13], [1.6, 7.33, 28.22], [6.5, 5.08, 27.78], [4.8, 9.52, 47.74], [3.5, 11.86, 48.5], [2.01, 11.85, 46.1], [0.39, 9.5, 46.02], [5.25, 9.5, 43.76], [3.62, 11.85, 43.76], [1.95, 11.81, 41.48], [0.34, 9.47, 41.48], [5.25, 9.5, 39.2], [3.62, 11.85, 39.2], [1.95, 11.81, 36.92], [0.34, 9.47, 36.92], [5.25, 9.5, 34.64], [3.62, 11.85, 34.63], [1.95, 11.81, 32.36], [0.34, 9.47, 32.36], [5.36, 9.19, 30.01], [3.58, 11.65, 30.12], [1.45, 11.75, 28.33], [6.54, 9.61, 27.6]], "relaxed_positions_A": [[4.31, 7.03, 7.5], [6.53, 1.2, 8.14], [6.54, 5.85, 8.15], [2.12, 7.04, 9.09], [5.45, 7.04, 8.85], [6.54, 3.51, 9.57], [4.39, 5.77, 9.57], [4.39, 1.27, 9.57], [2.12, 4.73, 10.11], [2.12, 2.31, 10.12], [6.51, 7.05, 10.3], [4.43, 3.52, 11.0], [1.08, 3.52, 10.9], [2.21, 7.04, 11.63], [0.07, 2.3, 11.69], [0.07, 4.75, 11.68], [4.36, 1.22, 12.3], [4.36, 5.82, 12.31], [2.23, 3.53, 12.29], [6.59, 7.04, 13.01], [3.3, 7.04, 13.03], [4.43, 3.52, 13.65], [2.23, 5.81, 13.74], [2.23, 1.23, 13.74], [6.57, 4.75, 14.35], [6.57, 2.29, 14.35], [4.37, 7.04, 14.45], [2.2, 3.52, 15.06], [5.5, 3.52, 15.06], [0.03, 7.04, 15.68], [4.43, 2.29, 15.77], [4.43, 4.75, 15.77], [2.17, 1.23, 16.39], [2.17, 5.81, 16.39], [6.57, 3.52, 16.48], [4.4, 7.04, 17.1], [1.1, 7.04, 17.1], [2.23, 3.52, 17.71], [0.03, 5.81, 17.8], [0.03, 1.23, 17.8], [4.37, 4.75, 18.42], [4.37, 2.29, 18.42], [2.17, 7.04, 18.51], [0.0, 3.52, 19.13], [3.3, 3.52, 19.13], [4.43, 7.04, 19.74], [2.23, 2.29, 19.84], [2.23, 4.75, 19.84], [6.57, 1.23, 20.45], [6.57, 5.81, 20.45], [4.39, 3.52, 20.55], [2.22, 7.03, 21.12], [5.5, 7.04, 21.15], [-0.0, 3.49, 21.94], [4.44, 5.83, 21.91], [4.45, 1.21, 21.95], [2.21, 4.68, 22.52], [2.16, 2.21, 22.59], [0.04, 7.04, 22.53], [4.41, 3.51, 23.09], [1.16, 3.48, 23.33], [2.22, 6.83, 24.04], [0.07, 2.32, 24.21], [0.17, 4.74, 24.14], [4.33, 1.34, 25.05], [4.46, 5.72, 24.67], [2.42, 3.48, 24.74], [6.43, 14.06, 24.98], [3.16, 0.03, 25.72], [2.5, 5.72, 26.4], [1.98, 1.31, 26.55], [4.24, 14.03, 27.16], [4.31, 14.07, 7.5], [6.53, 8.24, 8.14], [6.54, 12.89, 8.15], [2.12, 0.0, 9.09], [5.45, 0.0, 8.85], [6.54, 10.55, 9.57], [4.39, 12.81, 9.57], [4.39, 8.31, 9.57], [2.12, 11.77, 10.11], [2.12, 9.36, 10.12], [6.51, 0.01, 10.3], [4.43, 10.56, 11.0], [1.08, 10.56, 10.9], [2.21, 14.08, 11.63], [0.07, 9.34, 11.69], [0.07, 11.79, 11.68], [4.36, 8.26, 12.3], [4.36, 12.86, 12.31], [2.23, 10.57, 12.29], [6.59, 14.08, 13.01], [3.3, 14.08, 13.03], [4.43, 10.56, 13.65], [2.23, 12.86, 13.74], [2.23, 8.27, 13.74], [6.57, 11.79, 14.35], [6.57, 9.34, 14.35], [4.37, 14.08, 14.45], [2.2, 10.56, 15.06], [5.5, 10.56, 15.06], [0.03, 14.08, 15.68], [4.43, 9.34, 15.77], [4.43, 11.79, 15.77], [2.17, 8.27, 16.39], [2.17, 12.86, 16.39], [6.57, 10.56, 16.48], [4.4, 14.08, 17.1], [1.1, 14.08, 17.1], [2.23, 10.56, 17.71], [0.03, 12.86, 17.8], [0.03, 8.27, 17.8], [4.37, 11.79, 18.42], [4.37, 9.34, 18.42], [2.17, 14.08, 18.51], [0.0, 10.56, 19.13], [3.3, 10.56, 19.13], [4.43, 14.08, 19.74], [2.23, 9.34, 19.84], [2.23, 11.79, 19.84], [6.57, 8.27, 20.45], [6.57, 12.86, 20.45], [4.37, 10.57, 20.55], [2.21, 14.09, 21.11], [5.51, 0.0, 21.17], [6.57, 10.59, 21.92], [4.44, 12.87, 21.95], [4.43, 8.27, 21.88], [2.11, 11.86, 22.58], [2.12, 9.35, 22.58], [0.04, 0.02, 22.58], [4.31, 10.58, 23.13], [1.07, 10.61, 23.32], [2.17, 0.1, 24.27], [6.59, 9.38, 24.09], [6.54, 11.8, 24.1], [4.28, 8.31, 24.53], [4.24, 12.82, 24.97], [2.18, 10.61, 24.69], [6.52, 7.11, 24.87], [3.37, 6.99, 25.39], [1.81, 12.93, 26.47], [2.18, 8.14, 26.16], [4.54, 7.22, 26.71], [4.79, 0.11, 47.68], [3.5, 2.45, 48.44], [2.0, 2.45, 46.04], [0.38, 0.1, 45.96], [5.24, 0.1, 43.7], [3.62, 2.44, 43.7], [1.94, 2.41, 41.42], [0.34, 0.06, 41.42], [5.24, 0.1, 39.14], [3.62, 2.44, 39.14], [1.94, 2.41, 36.86], [0.34, 0.06, 36.86], [5.24, 0.1, 34.58], [3.62, 2.44, 34.57], [1.94, 2.41, 32.3], [0.34, 0.06, 32.3], [4.07, 0.21, 29.63], [3.12, 2.75, 29.73], [1.92, 3.46, 26.87], [0.33, 0.23, 29.49], [4.79, 4.8, 47.68], [3.5, 7.15, 48.44], [2.0, 7.14, 46.04], [0.38, 4.79, 45.96], [5.24, 4.79, 43.7], [3.62, 7.14, 43.7], [1.94, 7.1, 41.42], [0.34, 4.76, 41.42], [5.24, 4.79, 39.14], [3.62, 7.14, 39.14], [1.94, 7.1, 36.86], [0.34, 4.76, 36.86], [5.24, 4.79, 34.58], [3.62, 7.14, 34.57], [1.94, 7.1, 32.3], [0.34, 4.76, 32.3], [5.28, 4.42, 30.1], [3.57, 7.0, 30.06], [1.54, 7.27, 28.18], [6.43, 5.01, 27.68], [4.79, 9.5, 47.68], [3.5, 11.84, 48.44], [2.0, 11.84, 46.04], [0.38, 9.49, 45.96], [5.24, 9.49, 43.7], [3.62, 11.83, 43.7], [1.94, 11.8, 41.42], [0.34, 9.45, 41.42], [5.24, 9.49, 39.14], [3.62, 11.83, 39.14], [1.94, 11.8, 36.86], [0.34, 9.45, 36.86], [5.24, 9.49, 34.58], [3.62, 11.83, 34.57], [1.94, 11.8, 32.3], [0.34, 9.45, 32.3], [5.37, 9.13, 29.92], [3.6, 11.63, 30.09], [1.47, 11.77, 28.31], [6.54, 9.64, 27.52]], "largest_force_eV_per_A": 0.032}, "notes_on_the_results": {"warnings": ["SrNiF₆'s bare levels, and so the dipole, are those of its partly filled plane, and may be far from a real surface's. So may the line-up, where the crystals hardly bond.", "The joined cell has next to no gap in r²SCAN, so the offsets depend on how the states there are filled.", "The joined cell has rearranged, moving an atom of Te in HgCdTe₂ by 1.8 Å, and another search could end elsewhere."]}, "run_times": ["structure search with the learned potential PET-MAD and D3 (204 atoms): 783 s on 16 vCPUs (Intel Xeon).", "r²SCAN+rVV10 potentials and edges of a bulk crystal in our DFT code, 2 runs (4 to 8 atoms): 4 to 7 s each on 16 vCPUs (AMD EPYC).", "HSE06 band edges of a bulk crystal in our DFT code, 2 runs (4 to 8 atoms): 7 to 8 s each on 16 vCPUs (AMD EPYC).", "r²SCAN+rVV10 relaxation of a slab in our DFT code, 5 runs (60 to 204 atoms): 79 to 2,286 s each on 16 vCPUs (AMD EPYC).", "r²SCAN+rVV10 single point of a slab in our DFT code, 5 runs (60 to 204 atoms): 59 to 606 s each on 16 vCPUs (AMD EPYC, Intel Xeon)."]}